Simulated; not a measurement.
{"property": "local vibrational modes of a defect", "host": "SiGe, ordered as zinc blende (the real alloy is random)", "formula": "SiGe", "defect": "P on a site of Ge paired with a vacancy of Si", "symbol": "P_Ge–v_Si", "charge": "-1", "space_group_of_the_host": "F-43m", "series": ["Local modes of P on a site of Ge paired with another defect, in SiGe, ordered as zinc blende (the real alloy is random)", "Local modes of P_Ge–v_Si in SiGe, ordered as zinc blende (the real alloy is random), by charge", "Local modes of P_Ge–v_Si(-1) across hosts"], "method": "Every value is calculated by DFT, and not measured, in the plane-wave PAW program VASP 6.6.1, and is in the meta-GGA r²SCAN unless it's under another method's name. The cell has 64 sites, on the lattice of r²SCAN in our DFT code, with a shifted 2×2×2 k-mesh, a cutoff of 500 eV and the PAW files Ge_d, P_GW and Si. Its charge has a uniform background, and its forces no correction for that. Each run began with a rough one in PBEsol, from neutral atoms, whose mismatch in charge can set off a BRMIX warning there. The form and spin that it starts from were the lowest at this charge in HSE06, in a search of many sites, shapes and spins in our DFT code, on an earlier build, in which this charge is stable for some Fermi levels. That leaves out states whose carrier spreads into the host's bands. Such a search misses a lower form in about 4% of cases. r²SCAN relaxed that start, and moved the light atom (P#1) by ±0.02 Å along three axes. The other force constants began as the perfect supercell's in r²SCAN, with guessed springs for new bonds. Those that a local mode needs were then calculated, by further moves along it, until at least 95% of it lay along calculated moves. That analysis is by our own code. To compare methods, r²SCAN, the screened hybrid HSE06 and the GGAs PBEsol and RPBE were each set to relax the defect in a cell of 64 sites with one k-point, and to move it there along the highest of those modes, up to three (only the highest of a degenerate set), allowing for a small change in their shape. All keep that one lattice. Each method's own would change its values. There is no dispersion term, spin–orbit coupling, temperature or zero-point expansion of the lattice.", "lab_check": "For modes of heavier atoms, r²SCAN passed a check against 45 measured lines in semiconductors, with none in an oxide. It found no mode for one. Its harmonic values of the rest were 2.0% off on average and 9% at worst, and its changes between defects in one host were 8% off, with the right sign in 269 of the 270 that were over 3%. HSE06 was about 2% off, and PBEsol and RPBE 3 to 4% too low. Over both H and heavier atoms, 45 isotope shifts were 4.6% off. Most of the measured lines were read in abstracts, reviews and tables, and no mode in a gap of the host's bands was among them.", "known_error": "No larger cell was tried in this host. In silicon, a cell of this size with this k-mesh mostly gave wavenumbers up to 3% lower than one of 216 sites, and another structure for H beside Pt or Ag. Harder PAW files at 950 eV changed 115 defects' modes by 0.5% on average and 7% at most. Moving every atom changed three defects' by at most 0.2%. A mode near a band's edge can count as local in one cell and not in another, and one can be missed if it's weakly localised, above all in a gap, or if it lies mostly on a displaced neighbour. Under 1,000 cm⁻¹ HSE06's values, which come from its forces, are now and then rough. ", "definitions": "A local mode here lies outside the perfect crystal's phonon bands (over 1% above their top, or in a gap and 2.5% clear of them), and has at least 30% of its kinetic energy on the light atoms and their neighbours. The defect's other atoms may have modes of their own, which are given apart, and only where they were calculated and lie over 2% above the bands. The point group is that of the atoms within about 3 Å of the defect, to 0.05 Å. Modes that it makes degenerate are given as one, at their mean, since the cell's shape and its k-points can split them, and can lower the point group too. Wavenumbers are harmonic unless they're called anharmonic, and are for each element's commonest isotope. Whether a mode shows in infrared absorption or Raman scattering isn't calculated. A light atom's force constants and own wavenumbers are with every other atom held, along its three principal axes, and aren't lines of a spectrum. Its quartiles are those of the wavenumbers among which its kinetic energy along that axis is shared once all atoms move. Inside the host's bands these are rough, since they rest mostly on the perfect crystal's force constants, and are no sharp lines. A small v is a vacancy.", "notes": ["The perfect host's force constants were calculated with the PAW file Ge_d_GW in place of Ge_d.", "In the search another spin lay within about 0.1 eV, so its spin is undecided.", "At this structure r²SCAN puts a net spin of 0 μB lower, by 0.04 eV, so this may not be its lowest state."], "structure_in_r²SCAN": {"shape": "One P lies on a 4-fold site of Ge, with 3 Si at 2.30 Å. A 4-fold site of Si is empty, 2.39 Å from the P.", "point_group": "C3v", "atoms_Å": {"P#1": "0.000 0.000 0.000", "Si#2": "-1.276 1.357 -1.357", "Si#3": "1.357 -1.276 -1.357", "Si#4": "1.357 1.357 1.277", "Ge#5": "-2.655 -2.656 0.191", "Ge#6": "-2.655 -0.190 2.656", "Ge#7": "-0.191 -2.654 2.654"}, "largest_force_left_eV/Å": 0.003}, "electrons_in_r²SCAN": {"net_spin_μB": 2, "moments_in_the_atoms'_spheres_μB": {"Ge#5": 0.18, "Ge#6": 0.18, "Ge#7": 0.18}, "least_gap_within_one_spin_at_the_k_point_eV": 0.41, "energies_of_other_net_spins_above_it_unrelaxed_with_64_sites_and_one_k_point_eV": {"0 μB, with every electron paired (opposed spins weren't tried, and may lie lower)": -0.04, "4 μB": 1.36}}, "top_of_the_host's_phonon_bands_in_r²SCAN": "416 cm⁻¹, from the force constants of a perfect cell of 216 sites.", "local_modes": [{"r²SCAN_wavenumber_cm⁻¹": 436, "degeneracy": 2, "split_in_this_cell_into_cm⁻¹": [436, 436], "lies": "5% above the host's phonon bands", "shares_of_its_kinetic_energy": {"P#1": 0.38, "Si#2": 0.18, "Si#3": 0.18, "Si#4": 0.18}, "by_method_with_64_sites_and_one_k_point_cm⁻¹": {"r²SCAN": 436, "HSE06": 445, "PBEsol": 418, "RPBE": 428}, "methods'_range_as_%_of_their_mean": 6.2}], "light_atoms_in_r²SCAN": [{"atom": "P#1", "neighbours_Å": {"Si#2": 2.304, "Si#3": 2.305, "Si#4": 2.305}, "principal_axes": [{"axis": "0.48 0.34 0.81", "force_constant_eV/Å²": 12.0, "own_wavenumber_cm⁻¹": 324, "quartiles_cm⁻¹": [220, 250, 440]}, {"axis": "0.66 -0.74 -0.08", "force_constant_eV/Å²": 12.0, "own_wavenumber_cm⁻¹": 324, "quartiles_cm⁻¹": [220, 250, 440]}, {"axis": "0.58 0.58 -0.58", "force_constant_eV/Å²": 5.65, "own_wavenumber_cm⁻¹": 223, "quartiles_cm⁻¹": [160, 200, 230]}]}], "bonds_by_method_with_64_sites_and_one_k_point_Å": {"mean from P#1 to Si#2, Si#3 and Si#4": {"r²SCAN": 2.305, "HSE06": 2.304, "PBEsol": 2.313, "RPBE": 2.31}}, "host_crystal": {"primitive_cell_Å": ["2.7734 -2.7734 0.0000", "-2.7734 0.0000 -2.7734", "2.7734 2.7734 0.0000"], "supercell_matrices": {"64 sites": [[2, 4, 2], [2, 0, 2], [2, 0, -2]]}}, "run_times": ["r²SCAN relaxation, force constants and local modes, in VASP, in the small cell, on a 2×2×2 k-mesh (63 atoms): 4,629 s on 32 vCPUs (AMD EPYC).", "r²SCAN relaxation and displacements, in VASP, in the small cell (63 atoms): 1,042 s on 16 vCPUs (AMD EPYC).", "HSE06 relaxation and displacements, in VASP, in the small cell (63 atoms): 1,662 s on 32 vCPUs (Intel Xeon).", "PBEsol relaxation and displacements, in VASP, in the small cell (63 atoms): 372 s on 16 vCPUs (AMD EPYC).", "RPBE relaxation and displacements, in VASP, in the small cell (63 atoms): 505 s on 16 vCPUs (Intel Xeon).", "r²SCAN single point at another spin, in VASP, in the small cell, 2 runs (63 atoms): 74 to 127 s each on 16 vCPUs (AMD EPYC)."]}